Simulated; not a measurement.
{"formula": "La7Rh5In6Ge3", "space_group": "P-6", "property": "plasma frequency and Fermi velocity", "method": {"name": "r²SCAN", "program": "The DFT code and BoltzTraP2 26.3.1", "known_error": "In our tests on 28 metals, its plasma frequencies missed the measured ones by 13% in the median and were mostly too high, most of all in the magnets Fe and FeSn, at 1.7 and 2.6 times the measured."}, "notes": ["BoltzTraP2 interpolated the bands from 144 irreducible k-points. The sums over the Fermi surface are at 300 K, without spin–orbit coupling. The plasma frequency is Drude's, unscreened. All electrons are taken to have one mean free path λ, which isn't calculated. Correlations that make electrons heavier are left out."], "structure": {"cell": {"a": 11.758, "c": 4.245}, "sites": [["La", "1a", 0, 0, 0], ["La", "3j", 0.0706, 0.376, 0], ["La", "3j", 0.3764, 0.2926, 0], ["Rh", "1c", "1/3", "2/3", 0], ["Rh", "1e", "2/3", "1/3", 0], ["Rh", "3k", 0.2511, 0.0858, 0.5], ["In", "3k", 0.1681, 0.6482, 0.5], ["In", "3k", 0.5187, 0.1696, 0.5], ["Ge", "3k", 0.0816, 0.8441, 0.5]], "relaxed_in": "r²SCAN", "starting_structure": "a guess, made by putting other elements into another crystal's structure, and relaxing or resizing it with learned potentials"}, "values": {"plasma_frequency_eV": 1.65, "rms_fermi_velocity_1e5_m_per_s": 1.83, "resistivity_times_mean_free_path_1e-16_ohm_m2": 35.9, "lowest_plasma_frequency_eV": 1.24, "highest_plasma_frequency_eV": 2.25, "resistivity_times_mean_free_path_along_best_axis_1e-16_ohm_m2": 18.8, "resistivity_times_mean_free_path_along_worst_axis_1e-16_ohm_m2": 65.9}, "ground_state": {"method": "r²SCAN", "program": "dft", "energy_above_hull_meV_per_atom": 3, "magnetic_order": "none"}, "notes_on_the_results": {"notes": ["The plasma frequency is 1.24 eV in the ab plane and 2.25 along c, with a root mean square of 1.65. On their own k-mesh, these sums have 0.75 states per eV and atom at the Fermi level.", "The resistivity times λ is 65.9 × 10⁻¹⁶ Ω m² in the ab plane and 18.8 along c, with a harmonic mean of 35.9."]}, "run_times": {"this_property": ["r²SCAN single point with band energies, 5 runs (21 atoms, 144 k-points): from 32 s (bands at 24 k-points) to 5.3 min (bands at 320 k-points) on 16 vCPUs, summing to 9.7 min.", "BoltzTraP2, band interpolation and Boltzmann transport, 3 runs (21 atoms, 13 bands): from 2 s (24 irreducible k-points) to 3 s (144 irreducible k-points) on 4 vCPUs (Intel Xeon), summing to 8 s.", "Together these used 2.6 vCPU-hours."]}}